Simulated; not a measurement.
{"material": "P-6m2 TaN(10-11) on P2/c YTaO₄(010)", "family": "metals on semiconductors and insulators", "design": {"substrate": "YTaO4", "film": "TaN P-6m2", "fit": 1}, "method": "One abrupt interface between two stoichiometric slabs in vacuum, at 0 K, with the film strained to the substrate. Indices are on the axes of each space group's standard setting. Each crystal was relaxed beforehand in r²SCAN+rVV10 in VASP. The learned potential PET-MAD ranked its faces and endings, and with D3 chose the arrangement, and but for magnetic metals and some other magnets set the film's thinning and inner displacements and each slab's far face, which DFT holds as they are. r²SCAN+rVV10 in our DFT code (PAW, 480 eV, dipole correction) relaxed up to 6 Å on each side of the interface, and the same atoms of each slab alone, for up to three pairs of endings. The values are those of the pair with the highest work of separation less the cost of its two cuts, which is the potential's less what the bare slabs gain in DFT. Band edges are those of the unstrained bulk crystals in HSE06, plus any spin–orbit shift from r²SCAN in VASP, lined up by the atoms' potentials in each slab's middle, and followed to the interface along any field there.", "check_against_measurements": {"summary": "The barriers were compared with published measurements on 249 pairs, whatever face was measured and with a pair's two barriers related by its measured gap, and were 0.45 eV off for electrons and 0.53 for holes (root mean square), with the largest misses on wide gaps. Their differences between two substrates under one metal beat predicting none, though for electrons only narrowly without the gaps of over 5 eV, but those between two metals on one substrate didn't: they were 0.44 eV off against 0.38, though 70% of those measured at 0.2 eV or more had the right sign. The works were compared with those of 62 pairs, mostly from liquid drops on ceramics or glass and then raised by 28% (the median by which the solid metals' calculated surface energies exceed their liquids' measured surface tensions), and were 0.76 J/m² too high on average, most of all on nitrides, SiC and diamond, and their differences were worse than predicting none (1.04 against 0.54 J/m²). The dipole is unchecked. Where two metals' barriers were calculated to differ by 0.65 eV or more, the measured difference was typically a third of that, so a ranking of metals is the calculation's, and may not hold in real contacts. The 25 electron barriers that were calculated at 0.6 eV or less, with 1.5 eV or more for holes, were 0.5 eV too low on average. About a fifth of the library was added after this comparison: most of its magnets, ordered alloys and semimetals, every crystal of over 24 atoms, and those with Pr, Nd or a noble gas. Eleven electron barriers with those metals, seven of them Cr's, were then 0.77 eV off, or 0.43 without Cr on BN, which was 2.2 eV too low. Three more were stopped unfinished.", "properties": {"electron barrier": {"bar": "missed, with an error in a change of substrate of 0.63 eV, against a bar of 0.40 and 1.31 for predicting no change", "least_change_taken_as_resolved": "0.65 eV"}, "hole barrier": {"bar": "missed, with an error in a change of substrate of 0.80 eV, against a bar of 0.40 and 1.71 for predicting no change", "least_change_taken_as_resolved": "0.8 eV"}}, "failed": {"a barrier's change between two metals on one substrate": "an error of 0.44 eV, against a bar of 0.40 and 0.38 for predicting no change", "work of separation": "an error in a change of 1.04 J/m², against a bar of 0.45 and 0.54 for predicting no change"}}, "known_limit": "Against measurements of liquid metals on crystals with a gap, this method's works of separation did worse than predicting no change. They are those of ideal, clean faces, and can be many times the measured ones, above all on diamond, SiC and nitrides.", "warnings": ["Nothing tests how far the two crystals would react in time, or whether this interface could be grown. Other faces, endings or oxygen contents can give very different values."], "caution": "Some of these results are doubtful; see the notes after them.", "substrate": {"formula": "YTaO4", "space_group": "P2/c", "lattice_lengths_A": [5.108, 5.432, 5.293], "face": "(010)", "cells_in_the_ending": 1, "outer_planes_before_relaxing": "O₂, Y at 0.8 Å, Ta at 1.2 Å, O₂ at 1.9 Å", "on_the_relaxed_bare_face": "each element's outermost atom lies at a depth of 0.0 Å for O, 0.9 Å for Y and 1.1 Å for Ta", "hse06_gap_eV": 5.63, "r2scan_rvv10_gap_without_spin_orbit_coupling_eV": 4.56, "spin_orbit_coupling_included": true, "bare_ionisation_energy_eV": 8.67, "bare_electron_affinity_eV": 3.04}, "film": {"formula": "TaN", "space_group": "P-6m2", "lattice_lengths_A": [2.931, 2.931, 2.881], "face": "(10-11)", "cells_in_the_ending": 1, "outer_planes_before_relaxing": "Ta, N at 0.3 Å, Ta at 1.9 Å, N at 2.2 Å", "on_the_relaxed_bare_face": "each element's outermost atom lies at a depth of 0.0 Å for Ta and 0.3 Å for N", "note": "The lattice lengths are the unstrained crystal's, and the bare levels the strained film's.", "bare_work_function_eV": 4.14}, "fit": "7 cells of TaN(10-11) on 3 of YTaO₄(010), with [10-1-2] along [10-1], in 80.6 Å² and 242 atoms; the film is strained by +3.0% and −0.6% in the plane and −0.4% along its normal", "values": {"electron_barrier_eV": 0.35, "hole_barrier_eV": 5.28, "work_of_separation_J_per_m2": 2.25, "shortest_distance_across_A": 2.01, "interface_dipole_eV": 0.76}, "standard_errors": {"electron_barrier_eV": 0.2, "hole_barrier_eV": 0.2, "interface_dipole_eV": 0.2}, "definitions": {"electron_barrier_eV": "The substrate's conduction edge less the Fermi level.", "hole_barrier_eV": "The Fermi level less the substrate's valence edge.", "work_of_separation_J_per_m2": "The energy to part the interface into two relaxed slabs, with the film still strained.", "shortest_distance_across_A": "The shortest distance between an atom of the substrate and one of the film.", "interface_dipole_eV": "How far joining raises the film's levels against the substrate's, from where a common vacuum level puts them.", "standard_errors": "Rough allowances for tied endings, a field in a slab, charge in r²SCAN's bands or a semimetal's gap on the k-mesh. They aren't statistical, and leave out the method's own error."}, "search": ["the learned potential PET-MAD, with D3's dispersion, relaxed 32 placings, and has a work of separation of 2.25 J/m² for this one", "YTaO₄ ends, before relaxing and in one cell of its face, in O₂, Y at 0.8 Å, Ta at 1.2 Å, O₂ at 1.9 Å", "TaN ends, before relaxing and in one cell of its face, in Ta, N at 0.3 Å, Ta at 1.9 Å, N at 2.2 Å"], "other_endings": [], "bonding": "shortest distance across 2.01 Å (Ta–O, the film's atom first); contacts within 1.17 times their covalent radii and 0.7 Å of both atoms' shortest: Ta–O 9.9 per nm² at 2.01–2.28 Å, Ta–Ta 1.2 per nm² at 2.80 Å", "structure": {"cell_A": [[5.71, 5.258, 0.0], [-9.615, 5.258, 0.0], [0.0, 0.0, 48.0]], "symbols": "O O Y Ta O O O O Ta Y O O O O Y Ta O O O O Ta Y O O O O Y Ta O O O O Ta Y O O O O Y Ta O O O O Ta Y O O O O Y Ta O O O O Ta Y O O O O Y Ta O O O O Ta Y O O O O Y Ta O O O O Ta Y O O O O Y Ta O O O O Ta Y O O O O Y Ta O O O O Ta Y O O O O Y Ta O O O O Ta Y O O O O Y Ta O O O O Ta Y O O O O Y Ta O O O O Ta Y O O N Ta N Ta N Ta N Ta N Ta N Ta N Ta N Ta N Ta N Ta N Ta N Ta N Ta N Ta N Ta N Ta N Ta N Ta N Ta N Ta N Ta N Ta N Ta N Ta N Ta N Ta N Ta N Ta N Ta N Ta N Ta N Ta N Ta N Ta N Ta N Ta N Ta N Ta N Ta N Ta N Ta N Ta N Ta N Ta N Ta N Ta N Ta N Ta N Ta", "substrate_atoms": 144, "positions_from_the_learned_potential_A": [[-2.78, 7.66, 6.8], [-0.83, 5.49, 6.8], [-4.66, 3.95, 7.76], [-1.8, 6.57, 7.91], [-3.17, 5.34, 8.66], [-0.44, 7.81, 8.66], [-5.89, 5.2, 9.46], [-2.83, 7.95, 9.46], [-1.5, 9.2, 10.16], [0.75, 6.57, 10.51], [-0.33, 8.39, 11.35], [-8.39, 4.76, 11.34], [-2.98, 7.37, 12.25], [-0.62, 5.78, 12.25], [-4.66, 3.94, 13.08], [-1.8, 6.57, 13.46], [-3.13, 5.3, 14.18], [-0.47, 7.85, 14.18], [-5.88, 5.22, 14.86], [-2.83, 7.93, 14.86], [-1.5, 9.2, 15.58], [0.75, 6.57, 15.97], [-0.32, 8.41, 16.79], [-8.39, 4.74, 16.79], [-2.98, 7.37, 17.68], [-0.62, 5.78, 17.68], [-4.66, 3.94, 18.51], [-1.8, 6.57, 18.89], [-3.13, 5.3, 19.62], [-0.47, 7.85, 19.62], [-5.88, 5.22, 20.29], [-2.83, 7.93, 20.29], [-1.5, 9.2, 21.01], [0.75, 6.57, 21.4], [-0.32, 8.41, 22.22], [-8.39, 4.74, 22.22], [-3.0, 7.33, 23.18], [-0.65, 5.75, 23.17], [-4.62, 3.95, 23.91], [-1.83, 6.52, 24.35], [-3.1, 5.26, 25.17], [-0.45, 7.79, 25.03], [-5.78, 5.16, 25.71], [-2.86, 7.94, 25.78], [-1.4, 9.13, 26.32], [0.75, 6.56, 26.72], [-0.51, 8.17, 27.7], [-7.94, 4.96, 27.64], [1.73, 2.41, 6.8], [-5.93, 5.49, 6.8], [-4.06, 9.2, 7.76], [-6.91, 6.57, 7.91], [-8.28, 5.34, 8.66], [-5.55, 7.81, 8.66], [4.33, 5.2, 9.46], [1.68, 2.69, 9.46], [3.0, 3.94, 10.16], [-4.36, 6.57, 10.51], [-5.44, 8.39, 11.35], [1.83, 4.76, 11.34], [1.52, 2.11, 12.25], [-5.73, 5.78, 12.25], [-4.06, 9.2, 13.08], [-6.91, 6.57, 13.46], [-8.24, 5.3, 14.18], [-5.58, 7.85, 14.18], [4.34, 5.22, 14.86], [1.67, 2.67, 14.86], [3.01, 3.94, 15.58], [-4.36, 6.57, 15.97], [-5.43, 8.41, 16.79], [1.82, 4.74, 16.79], [1.52, 2.11, 17.68], [-5.73, 5.78, 17.68], [-4.06, 9.2, 18.51], [-6.91, 6.57, 18.89], [-8.24, 5.3, 19.62], [-5.58, 7.85, 19.62], [4.34, 5.22, 20.29], [1.67, 2.67, 20.29], [3.01, 3.94, 21.01], [-4.36, 6.57, 21.4], [-5.43, 8.41, 22.22], [1.82, 4.74, 22.22], [1.52, 2.12, 23.14], [-5.73, 5.77, 23.12], [-4.06, 9.21, 23.88], [-6.91, 6.56, 24.28], [-8.19, 5.25, 25.04], [-5.63, 7.86, 25.04], [4.37, 5.19, 25.71], [1.61, 2.67, 25.79], [2.92, 4.0, 26.32], [-4.42, 6.64, 26.71], [-5.57, 8.43, 27.61], [2.09, 5.01, 27.7], [-3.38, 2.41, 6.8], [4.28, 5.49, 6.8], [0.45, 3.95, 7.76], [-2.41, 1.32, 7.91], [1.94, 5.34, 8.66], [-1.04, 2.55, 8.66], [-0.78, 5.2, 9.46], [-3.43, 2.69, 9.46], [-2.1, 3.94, 10.16], [0.15, 1.32, 10.51], [-0.93, 3.13, 11.35], [-3.28, 4.76, 11.34], [-3.59, 2.11, 12.25], [4.49, 5.78, 12.25], [0.45, 3.94, 13.08], [3.31, 6.57, 13.46], [1.97, 5.3, 14.18], [-1.07, 2.59, 14.18], [-0.77, 5.22, 14.86], [-3.43, 2.67, 14.86], [-2.1, 3.94, 15.58], [0.15, 1.31, 15.97], [-0.92, 3.15, 16.79], [-3.28, 4.74, 16.79], [-3.59, 2.11, 17.68], [4.49, 5.78, 17.68], [0.45, 3.94, 18.51], [3.31, 6.57, 18.89], [1.97, 5.3, 19.62], [-1.07, 2.59, 19.62], [-0.77, 5.22, 20.29], [-3.43, 2.67, 20.29], [-2.1, 3.94, 21.01], [0.15, 1.31, 21.4], [-0.92, 3.15, 22.22], [-3.28, 4.74, 22.22], [-3.57, 2.13, 23.19], [4.5, 5.82, 23.16], [0.42, 3.93, 23.91], [-2.36, 1.36, 24.36], [1.97, 5.32, 25.03], [-1.08, 2.61, 25.17], [-0.73, 5.15, 25.9], [-3.44, 2.69, 25.94], [-2.08, 3.94, 26.66], [0.2, 1.2, 26.71], [-1.1, 2.73, 28.0], [-3.14, 5.08, 27.99], [2.19, 3.86, 41.2], [0.12, 4.01, 40.95], [0.66, 2.46, 39.39], [2.29, 3.96, 39.09], [0.94, 4.73, 37.48], [0.69, 2.49, 37.19], [-0.65, 3.26, 35.62], [0.98, 4.77, 35.3], [1.58, 3.3, 33.74], [-0.61, 3.3, 33.41], [1.88, 5.58, 31.85], [1.64, 3.33, 31.49], [0.28, 4.13, 30.01], [-1.9, 4.1, 29.56], [-9.32, 5.37, 41.2], [3.94, 5.51, 40.95], [-5.14, 9.22, 39.39], [-9.22, 5.47, 39.09], [-0.95, 0.97, 37.48], [-5.1, 9.25, 37.19], [3.17, 4.77, 35.62], [-0.91, 1.01, 35.3], [-4.22, 10.06, 33.74], [3.21, 4.8, 33.41], [-0.0, 1.83, 31.86], [-4.2, 10.1, 31.48], [4.1, 5.68, 29.97], [1.89, 5.61, 29.64], [-5.5, 6.87, 41.2], [-7.57, 7.01, 40.95], [-7.03, 5.46, 39.39], [-5.4, 6.97, 39.09], [-6.74, 7.74, 37.48], [-6.99, 5.5, 37.19], [-8.33, 6.27, 35.62], [-6.7, 7.77, 35.3], [-6.11, 6.3, 33.74], [-8.29, 6.3, 33.41], [-5.8, 8.58, 31.85], [-6.07, 6.31, 31.49], [-7.4, 7.12, 29.98], [-0.04, 1.92, 29.68], [-1.67, 8.37, 41.2], [-3.75, 8.51, 40.95], [-3.21, 6.97, 39.39], [-1.58, 8.47, 39.09], [-2.92, 9.24, 37.48], [-3.17, 7.0, 37.19], [-4.51, 7.77, 35.62], [-2.88, 9.28, 35.3], [-2.29, 7.8, 33.74], [-4.47, 7.8, 33.41], [-7.7, 4.83, 31.86], [-2.25, 7.85, 31.49], [-3.58, 8.63, 30.0], [-5.69, 8.45, 29.61], [-3.56, 4.61, 41.2], [-5.64, 4.76, 40.95], [-5.1, 3.21, 39.39], [-3.46, 4.72, 39.09], [-4.81, 5.48, 37.48], [-5.06, 3.24, 37.19], [-6.4, 4.02, 35.62], [-4.77, 5.52, 35.3], [-4.18, 4.05, 33.74], [-6.37, 4.05, 33.41], [-3.88, 6.34, 31.86], [-4.14, 4.06, 31.5], [-5.46, 4.85, 29.97], [-7.76, 4.92, 29.63], [0.26, 6.12, 41.2], [-1.82, 6.26, 40.95], [-1.27, 4.71, 39.39], [0.36, 6.22, 39.09], [-0.99, 6.98, 37.48], [-1.24, 4.75, 37.19], [-2.58, 5.52, 35.62], [-0.95, 7.02, 35.3], [-0.35, 5.55, 33.74], [-2.54, 5.55, 33.41], [-0.05, 7.84, 31.85], [-0.31, 5.58, 31.5], [-1.63, 6.37, 30.0], [-3.79, 6.26, 29.68], [-1.63, 2.36, 41.2], [-3.7, 2.5, 40.95], [2.55, 6.22, 39.39], [-1.53, 2.46, 39.09], [-2.88, 3.23, 37.48], [2.58, 6.25, 37.19], [1.24, 7.02, 35.62], [-2.84, 3.27, 35.3], [-2.24, 1.79, 33.74], [1.28, 7.05, 33.42], [-1.94, 4.08, 31.85], [-2.22, 1.84, 31.5], [-3.53, 2.62, 29.99], [0.0, 7.81, 29.64]], "relaxed_positions_A": [[-2.78, 7.66, 6.8], [-0.83, 5.49, 6.8], [-4.66, 3.95, 7.76], [-1.8, 6.57, 7.91], [-3.17, 5.34, 8.66], [-0.44, 7.81, 8.66], [-5.89, 5.2, 9.46], [-2.83, 7.95, 9.46], [-1.5, 9.2, 10.16], [0.75, 6.57, 10.51], [-0.33, 8.39, 11.35], [-8.39, 4.76, 11.34], [-2.98, 7.37, 12.25], [-0.62, 5.78, 12.25], [-4.66, 3.94, 13.08], [-1.8, 6.57, 13.46], [-3.13, 5.3, 14.18], [-0.47, 7.85, 14.18], [-5.88, 5.22, 14.86], [-2.83, 7.93, 14.86], [-1.5, 9.2, 15.58], [0.75, 6.57, 15.97], [-0.32, 8.41, 16.79], [-8.39, 4.74, 16.79], [-2.98, 7.37, 17.68], [-0.62, 5.78, 17.68], [-4.66, 3.94, 18.51], [-1.8, 6.57, 18.89], [-3.13, 5.3, 19.62], [-0.47, 7.85, 19.62], [-5.88, 5.22, 20.29], [-2.83, 7.93, 20.29], [-1.5, 9.2, 21.01], [0.75, 6.57, 21.4], [-0.32, 8.41, 22.22], [-8.39, 4.74, 22.22], [-3.0, 7.35, 23.15], [-0.65, 5.74, 23.14], [-4.59, 3.95, 23.95], [-1.83, 6.53, 24.35], [-3.09, 5.27, 25.13], [-0.43, 7.79, 24.99], [-5.78, 5.17, 25.67], [-2.86, 7.93, 25.77], [-1.39, 9.13, 26.3], [0.77, 6.55, 26.74], [-0.49, 8.18, 27.68], [-7.82, 4.96, 27.64], [1.73, 2.41, 6.8], [-5.93, 5.49, 6.8], [-4.06, 9.2, 7.76], [-6.91, 6.57, 7.91], [-8.28, 5.34, 8.66], [-5.55, 7.81, 8.66], [4.33, 5.2, 9.46], [1.68, 2.69, 9.46], [3.0, 3.94, 10.16], [-4.36, 6.57, 10.51], [-5.44, 8.39, 11.35], [1.83, 4.76, 11.34], [1.52, 2.11, 12.25], [-5.73, 5.78, 12.25], [-4.06, 9.2, 13.08], [-6.91, 6.57, 13.46], [-8.24, 5.3, 14.18], [-5.58, 7.85, 14.18], [4.34, 5.22, 14.86], [1.67, 2.67, 14.86], [3.01, 3.94, 15.58], [-4.36, 6.57, 15.97], [-5.43, 8.41, 16.79], [1.82, 4.74, 16.79], [1.52, 2.11, 17.68], [-5.73, 5.78, 17.68], [-4.06, 9.2, 18.51], [-6.91, 6.57, 18.89], [-8.24, 5.3, 19.62], [-5.58, 7.85, 19.62], [4.34, 5.22, 20.29], [1.67, 2.67, 20.29], [3.01, 3.94, 21.01], [-4.36, 6.57, 21.4], [-5.43, 8.41, 22.22], [1.82, 4.74, 22.22], [1.52, 2.12, 23.12], [-5.72, 5.76, 23.08], [-4.07, 9.22, 23.9], [-6.9, 6.55, 24.27], [-8.19, 5.24, 24.99], [-5.63, 7.87, 24.99], [4.38, 5.19, 25.68], [1.63, 2.63, 25.8], [2.93, 4.0, 26.31], [-4.44, 6.64, 26.72], [-5.55, 8.48, 27.61], [2.1, 4.98, 27.7], [-3.38, 2.41, 6.8], [4.28, 5.49, 6.8], [0.45, 3.95, 7.76], [-2.41, 1.32, 7.91], [1.94, 5.34, 8.66], [-1.04, 2.55, 8.66], [-0.78, 5.2, 9.46], [-3.43, 2.69, 9.46], [-2.1, 3.94, 10.16], [0.15, 1.32, 10.51], [-0.93, 3.13, 11.35], [-3.28, 4.76, 11.34], [-3.59, 2.11, 12.25], [4.49, 5.78, 12.25], [0.45, 3.94, 13.08], [3.31, 6.57, 13.46], [1.97, 5.3, 14.18], [-1.07, 2.59, 14.18], [-0.77, 5.22, 14.86], [-3.43, 2.67, 14.86], [-2.1, 3.94, 15.58], [0.15, 1.31, 15.97], [-0.92, 3.15, 16.79], [-3.28, 4.74, 16.79], [-3.59, 2.11, 17.68], [4.49, 5.78, 17.68], [0.45, 3.94, 18.51], [3.31, 6.57, 18.89], [1.97, 5.3, 19.62], [-1.07, 2.59, 19.62], [-0.77, 5.22, 20.29], [-3.43, 2.67, 20.29], [-2.1, 3.94, 21.01], [0.15, 1.31, 21.4], [-0.92, 3.15, 22.22], [-3.28, 4.74, 22.22], [-3.57, 2.13, 23.16], [4.5, 5.83, 23.14], [0.41, 3.93, 23.95], [-2.36, 1.38, 24.39], [1.97, 5.3, 25.0], [-1.05, 2.62, 25.13], [-0.71, 5.17, 25.85], [-3.4, 2.66, 25.92], [-2.02, 3.99, 26.69], [0.21, 1.16, 26.74], [-1.1, 2.62, 27.95], [-3.25, 5.08, 27.93], [2.17, 3.85, 41.22], [0.1, 3.99, 40.97], [0.64, 2.44, 39.41], [2.27, 3.95, 39.11], [0.92, 4.72, 37.5], [0.68, 2.48, 37.21], [-0.67, 3.25, 35.64], [0.96, 4.75, 35.32], [1.55, 3.27, 33.74], [-0.64, 3.28, 33.43], [1.83, 5.56, 31.84], [1.6, 3.3, 31.51], [0.25, 4.11, 30.01], [-1.89, 4.11, 29.48], [-9.33, 5.35, 41.22], [3.92, 5.49, 40.97], [-5.16, 9.2, 39.41], [-9.23, 5.45, 39.11], [-0.97, 0.96, 37.5], [-5.12, 9.24, 37.21], [3.15, 4.75, 35.64], [-0.92, 1.0, 35.32], [-4.25, 10.04, 33.74], [3.18, 4.78, 33.42], [-0.05, 1.81, 31.86], [-4.24, 10.07, 31.52], [4.06, 5.65, 29.99], [1.84, 5.59, 29.66], [-5.51, 6.85, 41.22], [-7.59, 7.0, 40.97], [-7.04, 5.45, 39.41], [-5.41, 6.95, 39.11], [-6.76, 7.72, 37.5], [-7.01, 5.48, 37.21], [-8.35, 6.25, 35.64], [-6.72, 7.76, 35.32], [-6.13, 6.28, 33.75], [-8.32, 6.28, 33.43], [-5.84, 8.56, 31.84], [-6.1, 6.28, 31.53], [-7.42, 7.09, 30.02], [-0.09, 1.87, 29.7], [-1.69, 8.36, 41.22], [-3.77, 8.5, 40.97], [-3.22, 6.95, 39.41], [-1.59, 8.46, 39.11], [-2.94, 9.22, 37.5], [-3.19, 6.98, 37.21], [-4.53, 7.76, 35.64], [-2.9, 9.26, 35.32], [-2.31, 7.78, 33.74], [-4.5, 7.79, 33.43], [-7.74, 4.82, 31.85], [-2.28, 7.82, 31.51], [-3.61, 8.63, 30.01], [-5.69, 8.41, 29.63], [-3.58, 4.6, 41.22], [-5.65, 4.74, 40.97], [-5.11, 3.2, 39.41], [-3.48, 4.7, 39.11], [-4.83, 5.47, 37.5], [-5.08, 3.23, 37.21], [-6.42, 4.0, 35.64], [-4.79, 5.51, 35.32], [-4.2, 4.02, 33.74], [-6.39, 4.02, 33.42], [-3.9, 6.31, 31.86], [-4.15, 4.02, 31.51], [-5.49, 4.84, 30.0], [-7.81, 4.96, 29.65], [0.24, 6.1, 41.22], [-1.83, 6.24, 40.97], [-1.29, 4.7, 39.41], [0.34, 6.2, 39.11], [-1.01, 6.97, 37.5], [-1.26, 4.73, 37.21], [-2.6, 5.5, 35.64], [-0.97, 7.01, 35.32], [-0.38, 5.53, 33.74], [-2.57, 5.53, 33.43], [-0.09, 7.8, 31.84], [-0.36, 5.54, 31.52], [-1.67, 6.35, 29.99], [-3.85, 6.22, 29.71], [-1.65, 2.35, 41.22], [-3.72, 2.49, 40.97], [2.53, 6.2, 39.41], [-1.55, 2.45, 39.11], [-2.9, 3.21, 37.5], [2.56, 6.23, 37.21], [1.22, 7.0, 35.64], [-2.86, 3.25, 35.32], [-2.28, 1.77, 33.74], [1.25, 7.03, 33.43], [-1.98, 4.05, 31.88], [-2.26, 1.83, 31.52], [-3.59, 2.57, 29.98], [-0.03, 7.78, 29.65]], "largest_force_eV_per_A": 0.052}, "notes_on_the_results": {"warnings": ["The Fermi level has reached r²SCAN's own conduction band, whose carriers hold it back, so the barriers are less sure. The edges are read just behind the relaxed atoms."]}, "run_times": ["structure search with the learned potential PET-MAD and D3 (242 atoms): 431 s on 16 vCPUs (AMD EPYC).", "r²SCAN+rVV10 potentials and edges of a bulk crystal in our DFT code (12 atoms): 4 s on 16 vCPUs (AMD EPYC).", "HSE06 band edges of a bulk crystal in our DFT code (12 atoms): 12 s on 16 vCPUs (AMD EPYC).", "r²SCAN+rVV10 relaxation of a slab in our DFT code, 3 runs (98 to 242 atoms): 101 to 834 s each on 16 vCPUs (Intel Xeon).", "r²SCAN+rVV10 single point of a slab in our DFT code (242 atoms): 289 s on 60 vCPUs (Intel Xeon).", "r²SCAN+rVV10 single point of a slab in our DFT code, 2 runs (98 to 144 atoms): 127 to 191 s each on 16 vCPUs (Intel Xeon)."]}